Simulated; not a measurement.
{"series": "The slip by 1/6[1 1 -2] on (1 1 1), in the glide set in zinc-blende ZnS, by normal strain", "what_changes": "the normal strain", "about": "These values are gathered from the members' own records, and the series may have further members that aren't given here. A pair of members is compared in the methods that have both. The methods disagree on it if two put it in opposite orders, each by more than any stated margin, and it's otherwise too close to tell if one is within that margin. Signs are counted likewise. A percentage is null where the mean size is within the margin. Agreement between methods doesn't show that they're right.", "quantities": [{"quantity": "the highest energy on the straight path, in mJ/m²", "methods_and_checks": [{"for": ["−3% of normal strain", "+3% of normal strain"], "about": "r²SCAN relaxed a member in the DFT code, with plane waves and PAW, and any other functional is a single point on that structure, scaled to its own volume but for HSE06 and TASK. The strain lies along the normal, with the plane's lattice held. Every functional's energy is at r²SCAN's constant normal stress, and counts the work done against that, which is most of the strain's effect, so their agreement on it says little. The energy of slip hasn't been checked against measurements. The effect of strain or of carriers hasn't been checked against measurements."}, {"for": ["none"], "about": "r²SCAN relaxed a member in the DFT code, with plane waves and PAW, and any other functional is a single point on that structure, scaled to its own volume but for HSE06 and TASK. The energy of slip hasn't been checked against measurements."}], "members": [{"member": "−3% of normal strain", "r2SCAN": 896.0, "HSE06": 890.0, "PBEsol": 932.0, "LDA": 1014.0}, {"member": "none", "r2SCAN": 775.0, "HSE06": 769.0, "PBEsol": 805.0, "LDA": 885.0}, {"member": "+3% of normal strain", "r2SCAN": 675.0, "HSE06": 670.0, "PBEsol": 701.0, "LDA": 778.0}], "agreement": {"margin": 5.0, "all methods": {"on_each_member's_sign": {"agree": 3, "disagree": 0}, "on_each_pair's_order": {"agree": 3, "disagree": 0}}, "HSE06 against r2SCAN": {"on_each_member's_sign": {"agree": 3, "disagree": 0}, "on_each_pair's_order": {"agree": 3, "disagree": 0}, "mean_difference": -5.67, "mean_absolute_difference_as_percent_of_the_mean_size": 0.7, "mean_absolute_difference_in_changes_between_members_as_percent_of_their_mean_size": 0.5}, "PBEsol against r2SCAN": {"on_each_member's_sign": {"agree": 3, "disagree": 0}, "on_each_pair's_order": {"agree": 3, "disagree": 0}, "mean_difference": 30.7, "mean_absolute_difference_as_percent_of_the_mean_size": 3.9, "mean_absolute_difference_in_changes_between_members_as_percent_of_their_mean_size": 4.5}, "LDA against r2SCAN": {"on_each_member's_sign": {"agree": 3, "disagree": 0}, "on_each_pair's_order": {"agree": 3, "disagree": 0}, "mean_difference": 110.0, "mean_absolute_difference_as_percent_of_the_mean_size": 14.1, "mean_absolute_difference_in_changes_between_members_as_percent_of_their_mean_size": 6.8}}}]}